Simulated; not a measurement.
{"formula": "Ra2Sc2O5", "space_group": "Pbam", "property": "orbital make-up of the electronic states", "method": {"name": "r²SCAN, with Löwdin's projections of the states", "program": "our DFT code", "known_error": "In our tests on 61 crystals, our DFT code and VASP agreed within 0.05 eV on a centre and 1 point on a share nine times in ten, but another choice of orbitals often changes a share by 10 to 60% of itself, and typically moves a centre by 0.1 eV, or by 0.3 for an early metal's d and 0.7 for a metal's p."}, "notes": ["Our DFT code projects the states on free atoms' orbitals, made orthogonal by Löwdin's method, and our own script averages over energy, so counts and shares are approximate.", "A shell's centre is the mean energy of the middle 80% of its filled states, over all its element's atoms, and its marks are the means around their 10% and 90% points. Its count includes its share of the bonds, so a formally empty shell has one too.", "What a shell has below the lowest energy that is counted, as in the 2s bands of N, O and F, is left out, so its count can be short.", "Energies are from the valence-band top, and states are counted down to −12 eV. A shell may have gaps between its marks, so its centre is a mean and needn't be a level. Weight in a distant band can pull a mark far out, and the centre too.", "The shares of the highest filled and the lowest empty state are means over any states that are degenerate with them. Those within 0.3 eV can differ, since a flatter band nearby can outweigh that state.", "The rest of the states lies in shells that aren't named, such as most elements' outer s, or in no orbital, as between the atoms. Most metals' empty p shells aren't projected on, so their neighbours' counts and shares take in part of that weight.", "The empty d shell of Ra is projected on for the shares, and not for the counts.", "The d shells of Ra and Sc are wide enough to take in part of the neighbours' states, so their weight in the filled states can be too high.", "The values leave out spin–orbit coupling.", "The remaining notes are on the crystal's structure and ground state.", "Nearly all the compounds of Ra from which the hull is built are copies of like elements' compounds, so a missing competing phase is likelier than usual.", "The gap in r²SCAN is typically 20 to 30% too narrow, by our tests."], "values": {"filled_shells": {"Sc 3d": {"electrons_per_atom": 1.3, "centre_eV": -2.13, "lower_mark_eV": -4.1, "upper_mark_eV": -1.2}, "O 2p": {"electrons_per_atom": 5.2, "centre_eV": -1.66, "lower_mark_eV": -2.8, "upper_mark_eV": -0.6}}, "shares_within_0.3_eV_of_the_valence_band_top_percent": {"O 2p": 94, "Ra 6d": 2, "Sc 3d": 1, "the rest": 3}, "shares_within_0.3_eV_of_the_conduction_band_bottom_percent": {"Ra 6d": 46, "Sc 3d": 32, "O 2p": 9, "the rest": 13}, "shares_of_the_highest_filled_state_percent": {"O 2p": 95, "Ra 6d": 2, "the rest": 3}, "shares_of_the_lowest_empty_state_percent": {"Ra 6d": 49, "Sc 3d": 34, "O 2p": 6, "the rest": 12}}, "structure": {"cell": {"a": 6.071, "b": 12.024, "c": 4.055}, "sites": [["Ra", "4g", 0.2414, 0.1261, 0], ["Sc", "4h", 0.2244, 0.8654, 0.5], ["O", "2b", 0, 0, 0.5], ["O", "4g", 0.2066, 0.3959, 0], ["O", "4h", 0.0045, 0.745, 0.5]], "relaxed_in": "r²SCAN", "starting_structure": "a guess, made by putting other elements into another crystal's structure, with its cell estimated from like compounds, by learned potentials and a fit to DFT's volumes"}, "ground_state": {"method": "r²SCAN", "program": "our DFT code", "energy_above_hull_meV_per_atom": 21, "magnetic_order": "none"}, "run_times": {"this_property": ["Our DFT code, r²SCAN single point with density of states, 2 runs (18 atoms, 72 k-points, 630-point k-mesh for the density of states): 59 to 72 s each on 16 vCPUs (Intel Xeon).", "Of these, the runs added for the analysis of the shells (methods run: r²SCAN) used 16 vCPU-minutes.", "Of these, the runs added for the analysis of the band edges (methods run: r²SCAN) used 19 vCPU-minutes.", "A calculation may also rest on runs that weren't added for it."]}}